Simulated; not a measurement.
{"material": "I4/mmm NbPd₃(001) on I-42m Cu₂CdGeSe₄(001)", "family": "metals on semiconductors and insulators", "design": {"substrate": "Cu2CdGeSe4", "film": "NbPd3", "fit": 1}, "method": "One abrupt interface between two stoichiometric slabs in vacuum, at 0 K, with the film strained to the substrate. Indices are on the axes of each space group's standard setting. Each crystal was relaxed beforehand in r²SCAN+rVV10 in VASP. The learned potential PET-MAD ranked its faces and endings, and with D3 chose the arrangement, and but for magnetic metals and some other magnets set the film's thinning and inner displacements and each slab's far face, which DFT holds as they are. r²SCAN+rVV10 in our DFT code (PAW, 480 eV, dipole correction) relaxed up to 6 Å on each side of the interface, and the same atoms of each slab alone, for up to three pairs of endings. The values are those of the pair with the highest work of separation less the cost of its two cuts, which is the potential's less what the bare slabs gain in DFT. Band edges are those of the unstrained bulk crystals in HSE06, plus any spin–orbit shift from r²SCAN in VASP, lined up by the atoms' potentials in each slab's middle, and followed to the interface along any field there.", "check_against_measurements": {"summary": "The barriers were compared with published measurements on 249 pairs, whatever face was measured and with a pair's two barriers related by its measured gap, and were 0.45 eV off for electrons and 0.53 for holes (root mean square), with the largest misses on wide gaps. Their differences between two substrates under one metal beat predicting none, though for electrons only narrowly without the gaps of over 5 eV, but those between two metals on one substrate didn't: they were 0.44 eV off against 0.38, though 70% of those measured at 0.2 eV or more had the right sign. The works were compared with those of 62 pairs, mostly from liquid drops on ceramics or glass and then raised by 28% (the median by which the solid metals' calculated surface energies exceed their liquids' measured surface tensions), and were 0.76 J/m² too high on average, most of all on nitrides, SiC and diamond, and their differences were worse than predicting none (1.04 against 0.54 J/m²). The dipole is unchecked. Where two metals' barriers were calculated to differ by 0.65 eV or more, the measured difference was typically a third of that, so a ranking of metals is the calculation's, and may not hold in real contacts. The 25 electron barriers that were calculated at 0.6 eV or less, with 1.5 eV or more for holes, were 0.5 eV too low on average. About a fifth of the library was added after this comparison: most of its magnets, ordered alloys and semimetals, every crystal of over 24 atoms, and those with Pr, Nd or a noble gas. Eleven electron barriers with those metals, seven of them Cr's, were then 0.77 eV off, or 0.43 without Cr on BN, which was 2.2 eV too low. Three more were stopped unfinished.", "properties": {"electron barrier": {"bar": "missed, with an error in a change of substrate of 0.63 eV, against a bar of 0.40 and 1.31 for predicting no change", "least_change_taken_as_resolved": "0.65 eV"}, "hole barrier": {"bar": "missed, with an error in a change of substrate of 0.80 eV, against a bar of 0.40 and 1.71 for predicting no change", "least_change_taken_as_resolved": "0.8 eV"}}, "failed": {"a barrier's change between two metals on one substrate": "an error of 0.44 eV, against a bar of 0.40 and 0.38 for predicting no change", "work of separation": "an error in a change of 1.04 J/m², against a bar of 0.45 and 0.54 for predicting no change"}}, "warnings": ["Nothing tests how far the two crystals would react in time, or whether this interface could be grown. Other faces, endings or oxygen contents can give very different values."], "caution": "Some of these results are doubtful; see the notes after them.", "substrate": {"formula": "Cu2CdGeSe4", "space_group": "I-42m", "lattice_lengths_A": [5.754, 5.754, 11.037], "face": "(001)", "cells_in_the_ending": 1, "outer_planes_before_relaxing": "Cu, Se₂ at 1.3 Å, CdGe at 2.8 Å (the cut goes through a plane of Cu₂, and leaves it partly filled, with Cu)", "on_the_relaxed_bare_face": "each element's outermost atom lies at a depth of 0.0 Å for Cu, 0.1 Å for Se, 1.5 Å for Cd and 1.6 Å for Ge", "hse06_gap_eV": 0.83, "r2scan_rvv10_gap_without_spin_orbit_coupling_eV": 0.17, "spin_orbit_coupling_included": true, "bare_ionisation_energy_eV": 5.3, "bare_electron_affinity_eV": 4.47}, "film": {"formula": "NbPd3", "space_group": "I4/mmm", "lattice_lengths_A": [3.896, 3.896, 7.995], "face": "(001)", "cells_in_the_ending": 1, "outer_planes_before_relaxing": "NbPd, Pd₂ at 2.0 Å", "on_the_relaxed_bare_face": "each element's outermost atom lies at a depth of 0.0 Å for Pd and 0.1 Å for Nb", "note": "The lattice lengths are the unstrained crystal's, and the bare levels the strained film's.", "bare_work_function_eV": 4.68}, "fit": "2 cells of NbPd₃(001) on 1 of Cu₂CdGeSe₄(001), with [1-10] along [100], in 33.1 Å² and 56 atoms; the film is strained by +4.4% and +4.4% in the plane and −4.7% along its normal", "values": {"electron_barrier_eV": 0.44, "hole_barrier_eV": 0.39, "work_of_separation_J_per_m2": 2.72, "shortest_distance_across_A": 2.55, "interface_dipole_eV": -0.22}, "standard_errors": {"electron_barrier_eV": 0.2, "hole_barrier_eV": 0.2, "interface_dipole_eV": 0.2}, "definitions": {"electron_barrier_eV": "The substrate's conduction edge less the Fermi level.", "hole_barrier_eV": "The Fermi level less the substrate's valence edge.", "work_of_separation_J_per_m2": "The energy to part the interface into two relaxed slabs, with the film still strained.", "shortest_distance_across_A": "The shortest distance between an atom of the substrate and one of the film.", "interface_dipole_eV": "How far joining raises the film's levels against the substrate's, from where a common vacuum level puts them.", "standard_errors": "Rough allowances for tied endings, a field in a slab, charge in r²SCAN's bands or a semimetal's gap on the k-mesh. They aren't statistical, and leave out the method's own error."}, "search": ["the learned potential PET-MAD, with D3's dispersion, relaxed 32 placings of 2 pairs of endings, and has a work of separation of 2.72 J/m² for this one", "Cu₂CdGeSe₄ ends, before relaxing and in one cell of its face, in Cu, Se₂ at 1.3 Å, CdGe at 2.8 Å (the cut goes through a plane of Cu₂, and leaves it partly filled, with Cu)", "NbPd₃ ends, before relaxing and in one cell of its face, in NbPd, Pd₂ at 2.0 Å"], "other_endings": ["in the same DFT with NbPd₃ ending in Pd₂, NbPd at 2.0 Å, which ranks 1.35 J/m² behind: electron barrier 0.07 eV, hole barrier 0.76 eV, dipole −0.15 eV and work of separation 1.38 J/m², with a bare work function of 4.39 eV for NbPd₃ and Pd–Se nearest across (its joined cell's furthest atom, of Cu, moved 0.34 Å; less sure, for charge in r²SCAN's own bands)"], "bonding": "shortest distance across 2.55 Å (Pd–Se, the film's atom first); contacts within 1.17 times their covalent radii and 0.7 Å of both atoms' shortest: Pd–Se 12.1 per nm² at 2.55–2.57 Å, Nb–Se 12.1 per nm² at 2.60–2.70 Å, Pd–Cu 6.0 per nm² at 2.68 Å, Nb–Cu 6.0 per nm² at 2.75–2.77 Å", "structure": {"cell_A": [[5.754, 0.0, 0.0], [0.0, 5.754, 0.0], [0.0, 0.0, 44.8]], "symbols": "Cu Se Se Cd Ge Se Se Cu Cu Se Se Cd Ge Se Se Cu Cu Se Se Cd Ge Se Se Cu Cu Se Se Cd Ge Se Se Cu Pd Pd Nb Pd Pd Pd Nb Pd Pd Pd Nb Pd Pd Pd Nb Pd Pd Pd Nb Pd Pd Pd Nb Pd", "substrate_atoms": 32, "positions_from_the_learned_potential_A": [[2.88, 0.01, 6.82], [1.17, 4.33, 6.87], [4.6, 1.44, 6.88], [2.87, 2.88, 8.33], [5.75, 5.75, 8.4], [4.41, 4.42, 9.89], [1.34, 1.33, 9.89], [5.75, 2.88, 11.14], [2.88, 5.75, 11.14], [4.2, 1.55, 12.4], [1.55, 4.2, 12.4], [0.0, 0.0, 13.9], [2.88, 2.88, 13.9], [1.55, 1.55, 15.39], [4.2, 4.2, 15.39], [2.88, 0.0, 16.66], [0.0, 2.88, 16.66], [1.33, 4.43, 17.92], [4.43, 1.33, 17.92], [2.88, 2.88, 19.42], [0.0, 0.0, 19.42], [4.43, 4.43, 20.91], [1.33, 1.33, 20.91], [0.04, 2.88, 22.2], [2.88, 0.04, 22.2], [4.24, 1.55, 23.45], [1.57, 4.23, 23.45], [5.06, 5.05, 24.6], [3.21, 3.2, 24.95], [2.23, 5.45, 27.01], [5.47, 2.2, 27.01], [2.23, 2.22, 26.84], [2.38, 2.37, 37.98], [5.25, 2.37, 37.98], [3.82, 3.81, 36.24], [3.81, 0.93, 36.21], [5.25, 2.37, 34.28], [2.37, 2.36, 34.28], [3.81, 0.94, 32.4], [3.81, 3.8, 32.45], [2.42, 2.42, 30.45], [5.2, 2.42, 30.54], [3.82, 3.81, 28.47], [3.85, 0.94, 28.52], [5.25, 5.24, 37.98], [2.38, 5.24, 37.98], [0.94, 0.93, 36.24], [0.94, 3.8, 36.21], [2.38, 5.24, 34.28], [5.25, 5.24, 34.28], [0.94, 3.81, 32.4], [0.94, 0.93, 32.33], [5.19, 5.19, 30.48], [2.44, 5.19, 30.54], [0.92, 0.9, 28.88], [0.93, 3.85, 28.52]], "relaxed_positions_A": [[2.88, 0.01, 6.82], [1.17, 4.33, 6.87], [4.6, 1.44, 6.88], [2.87, 2.88, 8.33], [5.75, 5.75, 8.4], [4.41, 4.42, 9.89], [1.34, 1.33, 9.89], [5.75, 2.88, 11.14], [2.88, 5.75, 11.14], [4.2, 1.55, 12.4], [1.55, 4.2, 12.4], [0.0, 0.0, 13.9], [2.88, 2.88, 13.9], [1.55, 1.55, 15.39], [4.2, 4.2, 15.39], [2.88, 0.0, 16.66], [0.0, 2.88, 16.66], [1.33, 4.43, 17.92], [4.43, 1.33, 17.92], [2.88, 2.88, 19.42], [0.0, 0.0, 19.42], [4.43, 4.43, 20.91], [1.33, 1.33, 20.91], [0.03, 2.87, 22.19], [2.87, 0.03, 22.19], [4.23, 1.56, 23.44], [1.56, 4.22, 23.44], [5.06, 5.05, 24.6], [3.21, 3.2, 24.95], [2.24, 5.45, 27.01], [5.46, 2.23, 27.01], [2.22, 2.21, 26.82], [2.38, 2.37, 37.97], [5.26, 2.37, 37.97], [3.82, 3.81, 36.24], [3.82, 0.93, 36.21], [5.26, 2.37, 34.28], [2.38, 2.37, 34.28], [3.82, 0.94, 32.41], [3.81, 3.8, 32.45], [2.42, 2.41, 30.49], [5.2, 2.42, 30.54], [3.8, 3.79, 28.46], [3.84, 0.95, 28.54], [5.26, 5.25, 37.97], [2.38, 5.25, 37.97], [0.94, 0.94, 36.24], [0.94, 3.81, 36.21], [2.38, 5.25, 34.28], [5.26, 5.24, 34.28], [0.94, 3.81, 32.41], [0.94, 0.93, 32.34], [5.2, 5.19, 30.5], [2.43, 5.2, 30.54], [0.93, 0.92, 28.89], [0.96, 3.83, 28.54]], "largest_force_eV_per_A": 0.057}, "notes_on_the_results": {"known_limit": "Against measurements of liquid metals on crystals with a gap, this method's works of separation did worse than predicting no change. They are those of ideal, clean faces, and can be many times the measured ones, above all on diamond, SiC and nitrides. Our DFT code often warns that a k-mesh, which is shifted off Γ, lacks the crystal's symmetry. For 107 bulk crystals with that warning, the HSE06 gaps were within 0.1 eV of VASP's. Its effect on the slabs is untested. ", "warnings": ["Cu₂CdGeSe₄'s bare levels, and so the dipole, are those of its partly filled plane, and may be far from a real surface's. So may the line-up, where the crystals hardly bond.", "The Fermi level has reached r²SCAN's own valence band, whose carriers hold it back, so the barriers are less sure. The edges are read just behind the relaxed atoms.", "The joined cell has rearranged, moving an atom of Cu in Cu₂CdGeSe₄ by 2.5 Å, and another search could end elsewhere.", "The crystals have begun to react or mix, and the values include that. These atoms have lost at least half of their shortest bonds to their own crystal, and are bonded to the other: 2 Se of Cu₂CdGeSe₄ (from Ge to Pd)."]}, "run_times": ["structure search with the learned potential PET-MAD and D3 (56 atoms): 134 s on 16 vCPUs (AMD EPYC).", "r²SCAN+rVV10 potentials and edges of a bulk crystal in our DFT code (8 atoms): 15 s on 16 vCPUs (AMD EPYC).", "HSE06 band edges of a bulk crystal in our DFT code (8 atoms): 19 s on 16 vCPUs (AMD EPYC).", "r²SCAN+rVV10 relaxation of a slab in our DFT code, 5 runs (24 to 56 atoms): 44 to 251 s each on 16 vCPUs (AMD EPYC, Intel Xeon).", "r²SCAN+rVV10 single point of a slab in our DFT code, 5 runs (24 to 56 atoms): 20 to 229 s each on 16 vCPUs (AMD EPYC)."]}